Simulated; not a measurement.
{"series": "Adsorption of the hydrides of Ge, As, Se and Br on amorphous InGaZnO₄ with 6.9 OH per nm²", "what_changes": "the element", "about": "These values are gathered from the members' own records, and the series may have further members that aren't given here. A pair of members is compared in the methods that have both. The methods disagree on it if two put it in opposite orders, each by more than any stated margin, and it's otherwise too close to tell if one is within that margin. Signs are counted likewise. A percentage is null where the mean size is within the margin. Agreement between methods doesn't show that they're right.", "quantities": [{"quantity": "adsorption energy, in eV", "methods_and_checks": ["Plane-wave PAW DFT, with one adsorbate in a periodic slab's cell. A learned potential proposed the poses, r²SCAN+rVV10 relaxed the best, and the other functionals took its lowest structure, which they relaxed again on metals and left as it was elsewhere, so another form may be lower in them. Each value is for the lowest structure found in which the adsorbate stays whole, counted from the clean slab and the free adsorbate, and is negative for binding. A member that reacted in every start, or in effect in its lowest structure, is missing. Reactions weren't searched for and no barrier was calculated, so a member with no remark on a lower product may be only metastable too. Members can also differ in their cell, as each one's coverage shows, and unlike surfaces in their slab's thickness and in how fully they're ended."], "members": [{"member": "GeH4", "note": "0.9 per nm²; no bond to the surface; counted from a metastable form of the clean slab; its class is unchecked against measurements", "r²SCAN+rVV10": -0.37, "rev-vdW-DF2": -0.3, "RPBE-D3": -0.35, "HSE06-D3": -0.43, "ωB97M-V": -0.39}, {"member": "AsH3", "note": "0.9 per nm²; As partly bonded to the surface's Ga at 3.03 Å; counted from a metastable form of the clean slab; its class is unchecked against measurements", "r²SCAN+rVV10": -0.45, "rev-vdW-DF2": -0.37, "RPBE-D3": -0.4, "HSE06-D3": -0.52, "ωB97M-V": -0.46}, {"member": "HBr", "note": "0.9 per nm²; hydrogen-bonded; counted from a metastable form of the clean slab; the search also met a lower product of a reaction, at -2.05 eV in r²SCAN+rVV10; its class is unchecked against measurements", "r²SCAN+rVV10": -0.47, "rev-vdW-DF2": -0.42, "RPBE-D3": -0.44, "HSE06-D3": -0.5, "ωB97M-V": -0.36}], "agreement": {"margin": 0.05, "all methods": {"on_each_member's_sign": {"agree": 3, "disagree": 0}, "on_each_pair's_order": {"agree": 0, "disagree": 0, "too_close_to_tell": 3}}, "rev-vdW-DF2 against r²SCAN+rVV10": {"on_each_member's_sign": {"agree": 3, "disagree": 0}, "on_each_pair's_order": {"agree": 2, "disagree": 0, "too_close_to_tell": 1}, "mean_difference": 0.0667, "mean_absolute_difference_as_percent_of_the_mean_size": 15.5, "mean_absolute_difference_in_changes_between_members_as_percent_of_their_mean_size": 30.0}, "RPBE-D3 against r²SCAN+rVV10": {"on_each_member's_sign": {"agree": 3, "disagree": 0}, "on_each_pair's_order": {"agree": 1, "disagree": 0, "too_close_to_tell": 2}, "mean_difference": 0.0333, "mean_absolute_difference_as_percent_of_the_mean_size": 7.8, "mean_absolute_difference_in_changes_between_members_as_percent_of_their_mean_size": 30.0}, "HSE06-D3 against r²SCAN+rVV10": {"on_each_member's_sign": {"agree": 3, "disagree": 0}, "on_each_pair's_order": {"agree": 2, "disagree": 0, "too_close_to_tell": 1}, "mean_difference": -0.0533, "mean_absolute_difference_as_percent_of_the_mean_size": 12.4, "mean_absolute_difference_in_changes_between_members_as_percent_of_their_mean_size": 40.0}, "ωB97M-V against r²SCAN+rVV10": {"on_each_member's_sign": {"agree": 3, "disagree": 0}, "on_each_pair's_order": {"agree": 1, "disagree": 0, "too_close_to_tell": 2}, "mean_difference": 0.0267, "mean_absolute_difference_as_percent_of_the_mean_size": 10.9, "mean_absolute_difference_in_changes_between_members_as_percent_of_their_mean_size": 130.0}}}]}